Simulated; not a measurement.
{"material": "P-4m2 HgCdTe₂(100) [zincblende (110)] on Cmc2₁ HfGeTe₄(010)", "family": "junctions of semiconductors and insulators", "design": {"substrate": "HfGeTe4", "film": "HgCdTe2", "fit": 1}, "method": "One abrupt interface between two stoichiometric slabs in vacuum, at 0 K, with the film strained to the substrate. Indices are on the axes of each space group's standard setting. Each crystal was relaxed beforehand in r²SCAN+rVV10 in VASP. The learned potential PET-MAD ranked its faces and endings, and with D3 chose the arrangement, and but for magnetic metals and some other magnets set the film's thinning and inner displacements and each slab's far face, which DFT holds as they are. r²SCAN+rVV10 in our DFT code (PAW, 480 eV, dipole correction) relaxed up to 6 Å on each side of the interface, and the same atoms of each slab alone, for up to three pairs of endings. The values are those of the pair with the highest work of separation less the cost of its two cuts, which is the potential's less what the bare slabs gain in DFT. Band edges are those of the unstrained bulk crystals in HSE06, plus any spin–orbit shift from r²SCAN in VASP, lined up by the atoms' potentials in each slab's middle, and followed to the interface along any field there.", "check_against_measurements": {"summary": "The valence offsets were compared with published measurements on 103 pairs, whatever face was measured, and the conduction offsets on 40, many of them derived from measured gaps. They were 0.91 and 0.93 eV off (root mean square). Half of the valence offsets were within 0.38 eV, but 19 missed by over 1 eV, and the worst by 3.9 eV. Sorted afterwards, those with a face that is said to be made neutral by a partly filled plane, or with a warning of a field, did no better than predicting no change, and those with a gap of over 6 eV were about 1.2 eV off. The work and the dipole are unchecked. About a fifth of the library was added after this comparison: most of its magnets, ordered alloys and semimetals, every crystal of over 24 atoms, and those with Pr, Nd or a noble gas.", "properties": {"valence offset": {"bar": "missed, with a mean error in a change of 0.92 eV, against a bar of 0.35 and 1.76 for predicting no change", "least_change_taken_as_resolved": "0.95 eV"}, "conduction offset": {"bar": "missed, with a mean error in a change of 0.70 eV, against a bar of 0.35 and 1.42 for predicting no change", "least_change_taken_as_resolved": "0.95 eV"}}}, "known_limit": "Our DFT code often warns that a k-mesh, which is shifted off Γ, lacks the crystal's symmetry. For 107 bulk crystals with that warning, the HSE06 gaps were within 0.1 eV of VASP's. Its effect on the slabs is untested.", "warnings": ["Spin–orbit coupling may close or invert HfGeTe₄'s gap, which these edges don't allow for, so they may be out by a few tenths of an eV.", "Spin–orbit coupling may close or invert HgCdTe₂'s gap, which these edges don't allow for, so they may be out by a few tenths of an eV.", "Under this face, HgCdTe₂'s ordered cell has planes with unlike shares of Hg and Cd, where a random alloy's are alike. So its bare levels and the values belong to this ordering and ending, and needn't be the alloy's.", "HgCdTe₂ is a small ordered cell, which stands for a crystal whose mixed atoms are usually disordered. Its gap and band edges may differ from a random one's by a few tenths of an eV.", "Nothing tests how far the two crystals would react in time, or whether this interface could be grown. Other faces, endings or oxygen contents can give very different values."], "caution": "Some of these results are doubtful; see the notes after them.", "substrate": {"formula": "HfGeTe4", "space_group": "Cmc2_1", "lattice_lengths_A": [3.98, 16.195, 11.036], "face": "(010)", "cells_in_the_ending": 1, "outer_planes_before_relaxing": "Te, Te at 1.3 Å, Te at 1.6 Å, Hf at 2.2 Å", "on_the_relaxed_bare_face": "each element's outermost atom lies at a depth of 0.0 Å for Te, 2.1 Å for Hf and 3.3 Å for Ge", "hse06_gap_eV": 0.65, "r2scan_rvv10_gap_without_spin_orbit_coupling_eV": 0.48, "spin_orbit_coupling_included": true, "bare_ionisation_energy_eV": 4.66, "bare_electron_affinity_eV": 4.01}, "film": {"formula": "HgCdTe2", "space_group": "P-4m2", "lattice_lengths_A": [4.609, 4.609, 6.555], "face": "(100)", "cells_in_the_ending": 1, "outer_planes_before_relaxing": "HgTe, CdTe at 2.3 Å", "on_the_relaxed_bare_face": "each element's outermost atom lies at a depth of 0.0 Å for Te, 0.8 Å for Hg and 2.5 Å for Cd", "note": "The lattice lengths are the unstrained crystal's, and the bare levels the strained film's.", "hse06_gap_eV": 0.43, "r2scan_rvv10_gap_without_spin_orbit_coupling_eV": 0.29, "spin_orbit_coupling_included": true, "bare_ionisation_energy_eV": 5.19, "bare_electron_affinity_eV": 4.76}, "fit": "3 cells of HgCdTe₂(100) on 2 of HfGeTe₄(010), with [011] along [100], in 87.8 Å² and 132 atoms; the film is strained by −0.6% and −2.5% in the plane and +1.6% along its normal", "values": {"valence_offset_eV": -0.69, "conduction_offset_eV": -0.91, "work_of_separation_J_per_m2": 0.16, "shortest_distance_across_A": 3.4, "interface_dipole_eV": -0.16, "alignment": "a broken gap (type III), with the lower conduction edge in HgCdTe₂ and the higher valence edge in HfGeTe₄"}, "standard_errors": {"valence_offset_eV": 0.22, "conduction_offset_eV": 0.22, "interface_dipole_eV": 0.2, "shortest_distance_across_A": 0.03}, "definitions": {"valence_offset_eV": "The film's valence edge less the substrate's.", "conduction_offset_eV": "The film's conduction edge less the substrate's.", "work_of_separation_J_per_m2": "The energy to part the interface into two relaxed slabs, with the film still strained.", "shortest_distance_across_A": "The shortest distance between an atom of the substrate and one of the film.", "interface_dipole_eV": "How far joining raises the film's levels against the substrate's, from where a common vacuum level puts them.", "standard_errors": "Rough allowances for tied endings, a field in a slab, charge in r²SCAN's bands or a semimetal's gap on the k-mesh. They aren't statistical, and leave out the method's own error."}, "search": ["the learned potential PET-MAD, with D3's dispersion, relaxed 32 placings of 2 pairs of endings, and has a work of separation of 0.16 J/m² for this one", "HfGeTe₄ ends, before relaxing and in one cell of its face, in Te, Te at 1.3 Å, Te at 1.6 Å, Hf at 2.2 Å", "HgCdTe₂ ends, before relaxing and in one cell of its face, in HgTe, CdTe at 2.3 Å", "HgCdTe₂'s indices are on its ordered cell's axes, and its (100) is the (110) face of its parent zincblende"], "other_endings": ["in the same DFT with HgCdTe₂ ending in CdTe, HgTe at 2.3 Å, which ranks 0.00 J/m² behind: valence offset −0.52 eV, conduction offset −0.74 eV, dipole −0.11 eV and work of separation 0.16 J/m², with a bare ionisation energy of 5.07 eV for HgCdTe₂ and Te–Te nearest across (its joined cell's furthest atom, of Cd, moved 0.75 Å; less sure, for charge in r²SCAN's own bands)", "another pair of endings ties with the first, in this ranking or in the potential's alone, so its values could have come first"], "bonding": "shortest distance across 3.40 Å (Te–Te, the film's atom first); contacts within 1.17 times their covalent radii and 0.7 Å of both atoms' shortest: none", "structure": {"cell_A": [[7.961, 0.0, 0.0], [0.0, 11.036, 0.0], [0.0, 0.0, 61.44]], "symbols": "Te Te Te Hf Te Ge Ge Te Hf Te Te Te Te Te Te Hf Te Ge Ge Te Hf Te Te Te Te Te Te Hf Te Ge Ge Te Hf Te Te Te Te Te Te Hf Te Ge Ge Te Hf Te Te Te Te Te Te Hf Te Ge Ge Te Hf Te Te Te Te Te Te Hf Te Ge Ge Te Hf Te Te Te Cd Te Hg Te Cd Te Hg Te Cd Te Hg Te Cd Te Hg Te Cd Te Hg Te Cd Te Hg Te Cd Te Hg Te Cd Te Hg Te Cd Te Hg Te Cd Te Hg Te Cd Te Hg Te Cd Te Hg Te Cd Te Hg Te Cd Te Hg Te Cd Te Hg Te", "substrate_atoms": 72, "positions_from_the_learned_potential_A": [[3.98, 10.69, 6.95], [3.98, 2.1, 8.2], [1.98, 8.02, 8.54], [1.99, 0.03, 9.08], [1.99, 4.68, 10.2], [3.98, 7.64, 10.3], [1.99, 2.11, 10.98], [3.98, 10.21, 11.09], [0.0, 5.53, 12.21], [0.0, 2.52, 12.73], [1.99, 7.59, 13.04], [1.99, 5.19, 14.37], [1.99, 10.71, 14.99], [1.99, 2.07, 16.32], [3.98, 8.04, 16.63], [3.98, 0.01, 17.15], [0.0, 4.68, 18.3], [1.99, 7.61, 18.38], [3.98, 2.09, 19.08], [1.99, 10.2, 19.15], [1.99, 5.53, 20.3], [1.99, 2.52, 20.83], [0.0, 7.59, 21.13], [3.98, 5.19, 22.47], [3.98, 10.71, 23.09], [3.98, 2.07, 24.42], [1.99, 8.04, 24.73], [1.99, 11.03, 25.24], [2.0, 4.67, 26.34], [3.99, 7.63, 26.48], [1.99, 2.09, 27.15], [3.99, 10.2, 27.25], [0.01, 5.52, 28.34], [0.01, 2.48, 28.92], [2.0, 7.65, 29.14], [1.96, 5.27, 30.5], [0.0, 10.69, 6.95], [0.0, 2.1, 8.2], [5.96, 8.02, 8.54], [5.97, 0.03, 9.08], [5.97, 4.68, 10.2], [7.96, 7.64, 10.3], [5.97, 2.11, 10.98], [7.96, 10.21, 11.09], [3.98, 5.53, 12.21], [3.98, 2.52, 12.73], [5.97, 7.59, 13.04], [5.97, 5.19, 14.37], [5.97, 10.71, 14.99], [5.97, 2.07, 16.32], [7.96, 8.04, 16.63], [7.96, 0.01, 17.15], [3.98, 4.68, 18.3], [5.97, 7.61, 18.38], [7.96, 2.09, 19.08], [5.97, 10.2, 19.15], [5.97, 5.53, 20.3], [5.97, 2.52, 20.83], [3.98, 7.59, 21.13], [7.96, 5.19, 22.47], [7.96, 10.71, 23.09], [7.96, 2.07, 24.42], [5.97, 8.04, 24.73], [5.97, 11.03, 25.24], [5.96, 4.67, 26.34], [7.96, 7.63, 26.47], [5.96, 2.1, 27.16], [7.95, 10.2, 27.25], [3.98, 5.53, 28.36], [3.96, 2.49, 28.92], [5.98, 7.56, 29.31], [6.0, 5.05, 30.43], [2.77, 7.85, 53.63], [0.35, 6.81, 54.49], [7.23, 7.52, 52.02], [4.5, 6.69, 51.83], [3.13, 7.59, 49.55], [0.47, 6.71, 49.55], [7.13, 7.62, 47.22], [4.44, 6.75, 47.21], [3.13, 7.59, 44.87], [0.47, 6.71, 44.87], [7.13, 7.62, 42.53], [4.44, 6.75, 42.53], [3.13, 7.59, 40.18], [0.47, 6.71, 40.19], [7.13, 7.62, 37.85], [4.44, 6.75, 37.84], [3.09, 7.63, 35.57], [0.45, 6.68, 35.51], [6.66, 7.89, 33.75], [4.16, 6.96, 33.09], [5.42, 0.5, 53.63], [3.0, 10.49, 54.49], [1.93, 0.16, 52.02], [7.15, 10.37, 51.83], [5.79, 0.24, 49.55], [3.12, 10.39, 49.55], [1.83, 0.26, 47.22], [7.1, 10.43, 47.21], [5.79, 0.24, 44.87], [3.12, 10.39, 44.87], [1.83, 0.26, 42.53], [7.1, 10.43, 42.53], [5.79, 0.24, 40.18], [3.12, 10.39, 40.19], [1.83, 0.26, 37.85], [7.1, 10.43, 37.84], [5.97, 0.24, 35.37], [3.26, 10.42, 35.59], [1.46, 0.32, 33.77], [6.98, 10.5, 32.84], [0.11, 4.18, 53.63], [5.65, 3.13, 54.49], [4.58, 3.84, 52.02], [1.85, 3.01, 51.83], [0.48, 3.92, 49.55], [5.77, 3.03, 49.55], [4.48, 3.94, 47.22], [1.79, 3.08, 47.21], [0.48, 3.92, 44.87], [5.77, 3.03, 44.87], [4.48, 3.94, 42.53], [1.79, 3.08, 42.53], [0.48, 3.92, 40.18], [5.77, 3.03, 40.19], [4.48, 3.94, 37.85], [1.79, 3.08, 37.84], [0.6, 3.86, 35.39], [5.86, 3.05, 35.52], [4.12, 4.27, 33.73], [1.77, 2.99, 32.97]], "relaxed_positions_A": [[3.98, 10.69, 6.95], [3.98, 2.1, 8.2], [1.98, 8.02, 8.54], [1.99, 0.03, 9.08], [1.99, 4.68, 10.2], [3.98, 7.64, 10.3], [1.99, 2.11, 10.98], [3.98, 10.21, 11.09], [0.0, 5.53, 12.21], [0.0, 2.52, 12.73], [1.99, 7.59, 13.04], [1.99, 5.19, 14.37], [1.99, 10.71, 14.99], [1.99, 2.07, 16.32], [3.98, 8.04, 16.63], [3.98, 0.01, 17.15], [0.0, 4.68, 18.3], [1.99, 7.61, 18.38], [3.98, 2.09, 19.08], [1.99, 10.2, 19.15], [1.99, 5.53, 20.3], [1.99, 2.52, 20.83], [0.0, 7.59, 21.13], [3.98, 5.19, 22.47], [3.98, 10.71, 23.09], [3.98, 2.07, 24.42], [1.99, 8.04, 24.73], [1.99, 11.04, 25.25], [2.0, 4.66, 26.38], [3.99, 7.62, 26.47], [2.0, 2.09, 27.18], [3.99, 10.2, 27.25], [0.01, 5.54, 28.36], [0.01, 2.5, 28.94], [2.01, 7.66, 29.15], [1.96, 5.29, 30.53], [0.0, 10.69, 6.95], [0.0, 2.1, 8.2], [5.96, 8.02, 8.54], [5.97, 0.03, 9.08], [5.97, 4.68, 10.2], [7.96, 7.64, 10.3], [5.97, 2.11, 10.98], [7.96, 10.21, 11.09], [3.98, 5.53, 12.21], [3.98, 2.52, 12.73], [5.97, 7.59, 13.04], [5.97, 5.19, 14.37], [5.97, 10.71, 14.99], [5.97, 2.07, 16.32], [7.96, 8.04, 16.63], [7.96, 0.01, 17.15], [3.98, 4.68, 18.3], [5.97, 7.61, 18.38], [7.96, 2.09, 19.08], [5.97, 10.2, 19.15], [5.97, 5.53, 20.3], [5.97, 2.52, 20.83], [3.98, 7.59, 21.13], [7.96, 5.19, 22.47], [7.96, 10.71, 23.09], [7.96, 2.07, 24.42], [5.97, 8.04, 24.73], [5.97, 11.05, 25.25], [5.97, 4.66, 26.38], [7.96, 7.62, 26.47], [5.97, 2.09, 27.2], [7.95, 10.2, 27.25], [3.99, 5.54, 28.38], [3.97, 2.51, 28.95], [5.97, 7.56, 29.32], [6.01, 5.06, 30.45], [2.75, 7.86, 53.64], [0.33, 6.81, 54.5], [7.22, 7.53, 52.02], [4.48, 6.69, 51.83], [3.11, 7.6, 49.56], [0.45, 6.72, 49.56], [7.12, 7.62, 47.22], [4.43, 6.76, 47.22], [3.11, 7.6, 44.88], [0.45, 6.72, 44.88], [7.12, 7.62, 42.54], [4.43, 6.76, 42.53], [3.11, 7.6, 40.19], [0.45, 6.72, 40.2], [7.12, 7.62, 37.86], [4.43, 6.76, 37.85], [3.08, 7.64, 35.56], [0.45, 6.69, 35.54], [6.65, 7.89, 33.78], [4.17, 6.94, 33.11], [5.4, 0.5, 53.64], [2.98, 10.49, 54.5], [1.91, 0.17, 52.02], [7.14, 10.37, 51.83], [5.77, 0.24, 49.56], [3.1, 10.4, 49.56], [1.81, 0.27, 47.22], [7.08, 10.44, 47.22], [5.77, 0.24, 44.88], [3.1, 10.4, 44.88], [1.81, 0.27, 42.54], [7.08, 10.44, 42.53], [5.77, 0.24, 40.19], [3.1, 10.4, 40.2], [1.81, 0.27, 37.86], [7.08, 10.44, 37.85], [5.96, 0.24, 35.35], [3.26, 10.42, 35.63], [1.45, 0.3, 33.8], [7.0, 10.47, 32.86], [0.1, 4.18, 53.64], [5.64, 3.14, 54.5], [4.56, 3.85, 52.02], [1.83, 3.02, 51.83], [0.46, 3.92, 49.56], [5.76, 3.04, 49.56], [4.46, 3.94, 47.22], [1.77, 3.08, 47.22], [0.46, 3.92, 44.88], [5.76, 3.04, 44.88], [4.46, 3.94, 42.54], [1.77, 3.08, 42.53], [0.46, 3.92, 40.19], [5.76, 3.04, 40.2], [4.46, 3.94, 37.86], [1.77, 3.08, 37.85], [0.58, 3.86, 35.38], [5.84, 3.05, 35.55], [4.07, 4.27, 33.79], [1.76, 2.96, 32.99]], "largest_force_eV_per_A": 0.018}, "notes_on_the_results": {"warnings": ["In r²SCAN's narrower gaps the two crystals' bands overlap, so charge that passes between them may make the offsets too small."]}, "run_times": ["structure search with the learned potential PET-MAD and D3 (132 atoms): 170 s on 16 vCPUs (AMD EPYC).", "r²SCAN+rVV10 potentials and edges of a bulk crystal in our DFT code, 2 runs (4 to 12 atoms): 4 to 13 s each on 16 vCPUs (AMD EPYC, Intel Xeon).", "HSE06 band edges of a bulk crystal in our DFT code, 2 runs (4 to 12 atoms): 8 to 47 s each on 16 vCPUs (AMD EPYC, Intel Xeon).", "r²SCAN+rVV10 relaxation of a slab in our DFT code, 5 runs (60 to 132 atoms): 58 to 341 s each on 16 vCPUs (AMD EPYC).", "r²SCAN+rVV10 single point of a slab in our DFT code, 5 runs (60 to 132 atoms): 52 to 369 s each on 16 vCPUs (AMD EPYC, Intel Xeon)."]}